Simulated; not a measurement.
{"series": "Selective deposition: Ru(dmbd)(CO)₃ [tricarbonyl(2,3-dimethylbutadiene)ruthenium] on a layer of each inhibitor on bare TiN(100)", "what_changes": "the inhibitor", "about": "These values are gathered from the members' own records, and the series may have further members that aren't given here. A pair of members is compared in the methods that have both. The methods disagree on it if two put it in opposite orders, each by more than any stated margin, and it's otherwise too close to tell if one is within that margin. Signs are counted likewise. A percentage is null where the mean size is within the margin. Agreement between methods doesn't show that they're right.", "quantities": [{"quantity": "the whole precursor's adsorption energy on the full layer, in eV", "methods_and_checks": ["Plane-wave PAW DFT on slabs in the DFT code. Learned potentials proposed the structures, r²SCAN+rVV10 converged them, and any other method is a single point on those. Energies have no zero-point terms. Each member has the fastest of its searched reactions, by transition-state theory at 250 °C and 10 Pa, so the sort can change along the series. A product can fall back until its by-product leaves, or until a further step uses it up, which is assumed to take a second. An H atom that splits off an arriving molecule on a metal is assumed not to return. The layer is one packing in a small periodic cell, on an ideal slab, and a missing molecule repeats in every cell. A real layer has a range of gaps, and boundaries and dirt, and can spread aside to make room. A co-reactant can also change it, as by hydrolysing a silane's remaining ligands. So these numbers don't say whether a real film grows. No barrier in a layer has been checked against a measurement. Forty cases on layers were searched again, from another seed and with twice the effort. In r²SCAN+rVV10, 76 bound states moved by 0.06 eV on average (5% of the binding), and three were lower by 0.2 to 0.9 eV. 126 reactions' tops moved by 0.15 eV (13% of their mean distance from the gas's level): 12 were lower by 0.2 to 1.3 eV, and 14 higher by 0.2 to 1.0. So the fastest rate at 250 °C moved over a hundredfold on 17 of 75 faces. Both searches share their potentials and their rules for sites, and can miss the same path. These are calculated steps on ideal slabs, and no forecast of whether or where a film grows, even where the methods agree. A rule that we built on such steps called 22 of 50 published cases of selective deposition rightly (44%), where always saying “no selectivity” gets 25."], "members": [{"member": "AcOH [acetic acid]", "r²SCAN+rVV10": -0.46, "rev-vdW-DF2": -0.3, "optB88-vdW": -0.55}, {"member": "EtOH [ethanol]", "r²SCAN+rVV10": -0.44, "rev-vdW-DF2": -0.38, "optB88-vdW": -0.59}, {"member": "Si(nPr)(OMe)₃ [trimethoxy(propyl)silane]", "r²SCAN+rVV10": -0.58, "rev-vdW-DF2": -0.49, "optB88-vdW": -0.73}, {"member": "butanal", "r²SCAN+rVV10": -0.61, "rev-vdW-DF2": -0.57, "optB88-vdW": -0.87}]}, {"quantity": "the energy of the fastest reaction's top on the full layer, from the reactants, in eV"}, {"quantity": "the whole precursor's adsorption energy on the layer with one molecule missing, in eV", "methods_and_checks": ["Plane-wave PAW DFT on slabs in the DFT code. Learned potentials proposed the structures, r²SCAN+rVV10 converged them, and any other method is a single point on those. Energies have no zero-point terms. Each member has the fastest of its searched reactions, by transition-state theory at 250 °C and 10 Pa, so the sort can change along the series. A product can fall back until its by-product leaves, or until a further step uses it up, which is assumed to take a second. An H atom that splits off an arriving molecule on a metal is assumed not to return. The layer is one packing in a small periodic cell, on an ideal slab, and a missing molecule repeats in every cell. A real layer has a range of gaps, and boundaries and dirt, and can spread aside to make room. A co-reactant can also change it, as by hydrolysing a silane's remaining ligands. So these numbers don't say whether a real film grows. No barrier in a layer has been checked against a measurement. Forty cases on layers were searched again, from another seed and with twice the effort. In r²SCAN+rVV10, 76 bound states moved by 0.06 eV on average (5% of the binding), and three were lower by 0.2 to 0.9 eV. 126 reactions' tops moved by 0.15 eV (13% of their mean distance from the gas's level): 12 were lower by 0.2 to 1.3 eV, and 14 higher by 0.2 to 1.0. So the fastest rate at 250 °C moved over a hundredfold on 17 of 75 faces. Both searches share their potentials and their rules for sites, and can miss the same path. These are calculated steps on ideal slabs, and no forecast of whether or where a film grows, even where the methods agree. A rule that we built on such steps called 22 of 50 published cases of selective deposition rightly (44%), where always saying “no selectivity” gets 25."], "members": [{"member": "AcOH [acetic acid]", "r²SCAN+rVV10": -1.25, "rev-vdW-DF2": -0.99, "optB88-vdW": -1.39}, {"member": "EtOH [ethanol]", "r²SCAN+rVV10": -0.63, "rev-vdW-DF2": -0.51, "optB88-vdW": -0.78}, {"member": "Si(nPr)(OMe)₃ [trimethoxy(propyl)silane]", "r²SCAN+rVV10": -1.71, "rev-vdW-DF2": -1.17, "optB88-vdW": -1.58}, {"member": "butanal", "r²SCAN+rVV10": -0.63, "rev-vdW-DF2": -0.46, "optB88-vdW": -0.8}]}, {"quantity": "the energy of the fastest reaction's top on the layer with one molecule missing, from the reactants, in eV"}]}